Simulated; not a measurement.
{"series": "Local modes of an atom on a site of Te in zinc-blende CdTe", "what_changes": "the atom, with its charge", "about": "These values are gathered from the members' own records, and the series may have further members that aren't given here. A pair of members is compared in the methods that have both. The methods disagree on it if two put it in opposite orders, each by more than any stated margin, and it's otherwise too close to tell if one is within that margin. Signs are counted likewise. A percentage is null where the mean size is within the margin. Agreement between methods doesn't show that they're right.", "quantities": [{"quantity": "the harmonic wavenumber of the highest local vibrational mode of the defect's light atoms and their neighbours, in cm⁻¹", "methods_and_checks": ["Plane-wave PAW DFT in VASP, by finite displacements, in cells of 64 to 224 sites. Each method relaxes the defect itself, on one fixed lattice. A mode counts as local only outside the host's phonon bands, so a defect with none may still vibrate faster than one whose mode lies in a gap between them. Another method's value is for the mode that is highest in r²SCAN, though it may not be that method's own highest. It's r²SCAN's value times their ratio, which may be from a smaller cell or fewer k-points. A small v is a vacancy. For modes of heavier atoms, r²SCAN passed a check against 45 measured lines in semiconductors, with none in an oxide. It found no mode for one. Its harmonic values of the rest were 2.0% off on average and 9% at worst, and its changes between defects in one host were 8% off, with the right sign in 269 of the 270 that were over 3%. HSE06 was about 2% off, and PBEsol and RPBE 3 to 4% too low."], "members": [{"member": "F_Te(+1)", "note": "In r²SCAN it lies 113% above the host's phonon bands. The light atom with the largest share is F (94%), which is nearest to Cd at 2.21 Å and Cd at 2.21 Å.", "r²SCAN": 338.0, "HSE06": 322.0, "PBEsol": 324.0, "RPBE": 279.0}, {"member": "F_Te(-1)", "note": "In r²SCAN it lies 118% above the host's phonon bands. The light atom with the largest share is F (93%), which is nearest to Cd at 2.21 Å and Cd at 2.21 Å.", "r²SCAN": 346.0, "HSE06": 336.0, "PBEsol": 314.0, "RPBE": 305.0}, {"member": "P_Te(-1)", "note": "In r²SCAN it lies 93% above the host's phonon bands. The light atom with the largest share is P (88%), which is nearest to Cd at 2.51 Å and Cd at 2.51 Å.", "r²SCAN": 305.0, "HSE06": 306.0, "PBEsol": 294.0, "RPBE": 304.0}], "agreement": {"margin": 10.0, "all methods": {"on_each_member's_sign": {"agree": 3, "disagree": 0}, "on_each_pair's_order": {"agree": 0, "disagree": 1, "too_close_to_tell": 2}}, "HSE06 against r²SCAN": {"on_each_member's_sign": {"agree": 3, "disagree": 0}, "on_each_pair's_order": {"agree": 2, "disagree": 0, "too_close_to_tell": 1}, "mean_difference": -8.33, "mean_absolute_difference_as_percent_of_the_mean_size": 2.7, "mean_absolute_difference_in_changes_between_members_as_percent_of_their_mean_size": 41.5}, "PBEsol against r²SCAN": {"on_each_member's_sign": {"agree": 3, "disagree": 0}, "on_each_pair's_order": {"agree": 2, "disagree": 0, "too_close_to_tell": 1}, "mean_difference": -19.0, "mean_absolute_difference_as_percent_of_the_mean_size": 5.8, "mean_absolute_difference_in_changes_between_members_as_percent_of_their_mean_size": 51.2}, "RPBE against r²SCAN": {"on_each_member's_sign": {"agree": 3, "disagree": 0}, "on_each_pair's_order": {"agree": 0, "disagree": 1, "too_close_to_tell": 2}, "mean_difference": -33.7, "mean_absolute_difference_as_percent_of_the_mean_size": 10.2, "mean_absolute_difference_in_changes_between_members_as_percent_of_their_mean_size": 141.5}}}]}